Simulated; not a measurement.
{"series": "Reactions of Ni(dmap)2 in the gas: exchange at Ni–dmap", "what_changes": "the other molecule", "about": "These values are gathered from the members' own records, and the series may have further members that aren't given here. A pair of members is compared in the methods that have both. The methods disagree on it if two put it in opposite orders, each by more than any stated margin, and it's otherwise too close to tell if one is within that margin. Signs are counted likewise. A percentage is null where the mean size is within the margin. Agreement between methods doesn't show that they're right.", "quantities": [{"quantity": "the reaction's enthalpy at 298 K, in kJ/mol", "methods_and_checks": ["Single points in def2-TZVPD in PySCF, on ωB97X-D3(BJ) structures (or in a few cases ωB97X-V's) that the learned potential OrbMol-v2 proposed, with harmonic thermal terms. Each is one reaction of free molecules in the gas, which was listed by rule, and the pair may react faster in another way. Against measurements on small molecules, ωB97M-V missed three of our five marks. Its reaction enthalpies are off by 7 kJ/mol on average (8%) in 27 cases with no transition metal, which passed, and by 20 (24%) in 14 with one, which missed. Its 16 rates of abstraction are off threefold on average, which passed. Its 12 other rates are off twentyfold, and their changes between like cases by 106%, which missed. The worst are its only two of transition metals: Ti(NMe2)4 with NH3 is ten million times too slow, for no known reason, and Fe(CO)4 with H2, which changes spin, 20,000 times too fast. Its 20 activation energies are off by 7 kJ/mol (42%), which missed. In that order CCSD(T), which lacks that Ti case, is off by 6%, 16%, elevenfold, eightfold and 21%. Four more cases have no calculated rate. Nearly all the rates are of silanes and germanes, and none is of Mo, W, Ru, Rh or Ir, nor of an exchange between centres, a silylation, an addition to an oxo or a transfer of O."], "members": [{"member": "Ni(dmap)2 + (CH3)2NNH2 → Ni(CH3N(CH3)NH)(dmap) + Hdmap (dmap is 1-dimethylamino-2-propoxide, C5H12NO)", "note": "Its own record has doubts.", "ωB97M-V": 75.9, "PW6B95-D3(BJ)": 71.9, "PBE0-D3(BJ)": 67.8, "r²SCAN-D4": 61.9}, {"member": "Ni(dmap)2 + (CH3)3CNH2 → Ni((CH3)3CNH)(dmap) + Hdmap (dmap is 1-dimethylamino-2-propoxide, C5H12NO) (Ni((CH3)3CNH)(dmap) as a triplet)", "note": "Its own record has doubts.", "ωB97M-V": 107.0, "PW6B95-D3(BJ)": 101.3, "PBE0-D3(BJ)": 89.6, "r²SCAN-D4": 106.6}, {"member": "Ni(dmap)2 + Al(CH3)2Cl → Ni(dmap)Cl + Al(dmap)(CH3)2 (dmap is 1-dimethylamino-2-propoxide, C5H12NO) (Ni(dmap)Cl as a triplet)", "note": "Its own record has doubts.", "ωB97M-V": -59.4, "PW6B95-D3(BJ)": -62.8, "PBE0-D3(BJ)": -68.6, "r²SCAN-D4": -48.2}, {"member": "Ni(dmap)2 + Al(CH3)3 → Ni(dmap)(CH3) + Al(dmap)(CH3)2 (dmap is 1-dimethylamino-2-propoxide, C5H12NO) (Ni(dmap)(CH3) as a triplet)", "note": "Its own record has doubts.", "ωB97M-V": -41.9, "PW6B95-D3(BJ)": -42.5, "PBE0-D3(BJ)": -48.1, "r²SCAN-D4": -28.1}, {"member": "Ni(dmap)2 + AlCl3 → Ni(dmap)Cl + Al(dmap)Cl2 (dmap is 1-dimethylamino-2-propoxide, C5H12NO) (Ni(dmap)Cl as a triplet)", "note": "Its own record has doubts.", "ωB97M-V": -116.7, "PW6B95-D3(BJ)": -120.4, "PBE0-D3(BJ)": -127.1, "r²SCAN-D4": -103.5}, {"member": "Ni(dmap)2 + AlH(CH3)2 → NiH(dmap) + Al(dmap)(CH3)2 (dmap is 1-dimethylamino-2-propoxide, C5H12NO) (NiH(dmap) as a triplet)", "note": "Its own record has doubts.", "ωB97M-V": -62.2, "PW6B95-D3(BJ)": -60.9, "PBE0-D3(BJ)": -68.0, "r²SCAN-D4": -49.4}, {"member": "Ni(dmap)2 + AlH3 → NiH(dmap) + AlH2(dmap) (dmap is 1-dimethylamino-2-propoxide, C5H12NO) (NiH(dmap) as a triplet)", "note": "Its own record has doubts.", "ωB97M-V": -64.4, "PW6B95-D3(BJ)": -64.7, "PBE0-D3(BJ)": -73.0, "r²SCAN-D4": -54.3}, {"member": "Ni(dmap)2 + AlI3 → Ni(dmap)I + Al(dmap)I2 (dmap is 1-dimethylamino-2-propoxide, C5H12NO) (Ni(dmap)I as a triplet)", "note": "Its own record has doubts.", "ωB97M-V": -139.7, "PW6B95-D3(BJ)": -139.4, "PBE0-D3(BJ)": -145.4, "r²SCAN-D4": -122.6}, {"member": "Ni(dmap)2 + BCl3 → Ni(dmap)Cl + BCl2OCH(CH2N(CH3)2)(CH3) (dmap is 1-dimethylamino-2-propoxide, C5H12NO) (Ni(dmap)Cl as a triplet)", "note": "Its own record has doubts.", "ωB97M-V": -125.5, "PW6B95-D3(BJ)": -124.3, "PBE0-D3(BJ)": -132.8, "r²SCAN-D4": -104.9}, {"member": "Ni(dmap)2 + BH3 → NiH(dmap) + BH2OCH(CH2N(CH3)2)(CH3) (dmap is 1-dimethylamino-2-propoxide, C5H12NO) (NiH(dmap) as a triplet)", "note": "Its own record has doubts.", "ωB97M-V": -25.2, "PW6B95-D3(BJ)": -27.3, "PBE0-D3(BJ)": -40.3, "r²SCAN-D4": -13.2}, {"member": "Ni(dmap)2 + CH3CH(CH3)OH → Ni(CH3CH(CH3)O)(dmap) + Hdmap (dmap is 1-dimethylamino-2-propoxide, C5H12NO) (Ni(CH3CH(CH3)O)(dmap) as a triplet)", "note": "Its own record has doubts.", "ωB97M-V": 82.7, "PW6B95-D3(BJ)": 77.9, "PBE0-D3(BJ)": 68.6, "r²SCAN-D4": 85.1}, {"member": "Ni(dmap)2 + CH3OH → Ni(CH3O)(dmap) + Hdmap (dmap is 1-dimethylamino-2-propoxide, C5H12NO) (Ni(CH3O)(dmap) as a triplet)", "note": "Its own record has doubts.", "ωB97M-V": 90.2, "PW6B95-D3(BJ)": 85.1, "PBE0-D3(BJ)": 75.2, "r²SCAN-D4": 92.2}, {"member": "Ni(dmap)2 + H2O2 → Ni(dmap)(OOH) + Hdmap (dmap is 1-dimethylamino-2-propoxide, C5H12NO) (Ni(dmap)(OOH) as a triplet)", "note": "Its own record has doubts.", "ωB97M-V": 72.7, "PW6B95-D3(BJ)": 66.1, "PBE0-D3(BJ)": 57.4, "r²SCAN-D4": 68.4}, {"member": "Ni(dmap)2 + HCOOH → Ni(HCOO)(dmap) + Hdmap (dmap is 1-dimethylamino-2-propoxide, C5H12NO) (Ni(HCOO)(dmap) as a triplet)", "note": "Its own record has doubts.", "ωB97M-V": 11.1, "PW6B95-D3(BJ)": 7.0, "PBE0-D3(BJ)": 2.3, "r²SCAN-D4": 25.2}, {"member": "Ni(dmap)2 + HCl → Ni(dmap)Cl + Hdmap (dmap is 1-dimethylamino-2-propoxide, C5H12NO) (Ni(dmap)Cl as a triplet)", "note": "Its own record has doubts.", "ωB97M-V": -1.3, "PW6B95-D3(BJ)": -6.1, "PBE0-D3(BJ)": -17.5, "r²SCAN-D4": 8.4}, {"member": "Ni(dmap)2 + HI → Ni(dmap)I + Hdmap (dmap is 1-dimethylamino-2-propoxide, C5H12NO) (Ni(dmap)I as a triplet)", "note": "Its own record has doubts.", "ωB97M-V": -17.2, "PW6B95-D3(BJ)": -23.9, "PBE0-D3(BJ)": -37.0, "r²SCAN-D4": -8.3}, {"member": "Ni(dmap)2 + HN(CH3)2 → Ni(N(CH3)2)(dmap) + Hdmap (dmap is 1-dimethylamino-2-propoxide, C5H12NO) (Ni(N(CH3)2)(dmap) as a triplet)", "note": "Its own record has doubts.", "ωB97M-V": 114.5, "PW6B95-D3(BJ)": 107.2, "PBE0-D3(BJ)": 94.5, "r²SCAN-D4": 110.5}, {"member": "Ni(dmap)2 + N2H4 → Ni(NH2NH)(dmap) + Hdmap (dmap is 1-dimethylamino-2-propoxide, C5H12NO)", "note": "Its own record has doubts.", "ωB97M-V": 84.6, "PW6B95-D3(BJ)": 79.7, "PBE0-D3(BJ)": 75.7, "r²SCAN-D4": 71.3}, {"member": "Ni(dmap)2 + Si2H6 → Ni(SiH3)(dmap) + SiH3OCH(CH2N(CH3)2)(CH3) (dmap is 1-dimethylamino-2-propoxide, C5H12NO) (Ni(SiH3)(dmap) as a triplet)", "note": "Its own record has doubts.", "ωB97M-V": 48.1, "PW6B95-D3(BJ)": 50.1, "PBE0-D3(BJ)": 45.1, "r²SCAN-D4": 64.5}, {"member": "Ni(dmap)2 + Si2H6 → NiH(dmap) + CH3N(CH3)CH2CH(CH3)OSiH2SiH3 (dmap is 1-dimethylamino-2-propoxide, C5H12NO) (NiH(dmap) as a triplet)", "note": "Its own record has doubts.", "ωB97M-V": 78.8, "PW6B95-D3(BJ)": 81.0, "PBE0-D3(BJ)": 75.0, "r²SCAN-D4": 98.9}, {"member": "Ni(dmap)2 + SiCl4 → Ni(dmap)Cl + SiCl3OCH(CH2N(CH3)2)(CH3) (dmap is 1-dimethylamino-2-propoxide, C5H12NO) (Ni(dmap)Cl as a triplet)", "note": "Its own record has doubts.", "ωB97M-V": -29.7, "PW6B95-D3(BJ)": -34.5, "PBE0-D3(BJ)": -37.3, "r²SCAN-D4": -12.9}, {"member": "Ni(dmap)2 + SiH(CH3)3 → NiH(dmap) + Si(CH3)3(OCH(CH2N(CH3)2)(CH3)) (dmap is 1-dimethylamino-2-propoxide, C5H12NO) (NiH(dmap) as a triplet)", "note": "Its own record has doubts.", "ωB97M-V": 62.8, "PW6B95-D3(BJ)": 67.9, "PBE0-D3(BJ)": 60.3, "r²SCAN-D4": 82.0}, {"member": "Ni(dmap)2 + SiH2Cl2 → Ni(SiHCl2)(dmap) + Hdmap (dmap is 1-dimethylamino-2-propoxide, C5H12NO) (Ni(SiHCl2)(dmap) as a triplet)", "note": "Its own record has doubts.", "ωB97M-V": 121.6, "PW6B95-D3(BJ)": 114.9, "PBE0-D3(BJ)": 98.1, "r²SCAN-D4": 129.7}, {"member": "Ni(dmap)2 + SiH2Cl2 → Ni(dmap)Cl + SiH2ClOCH(CH2N(CH3)2)(CH3) (dmap is 1-dimethylamino-2-propoxide, C5H12NO) (Ni(dmap)Cl as a triplet)", "note": "Its own record has doubts.", "ωB97M-V": -28.8, "PW6B95-D3(BJ)": -32.7, "PBE0-D3(BJ)": -39.3, "r²SCAN-D4": -15.5}, {"member": "Ni(dmap)2 + SiH2Cl2 → NiH(dmap) + SiHCl2OCH(CH2N(CH3)2)(CH3) (dmap is 1-dimethylamino-2-propoxide, C5H12NO) (NiH(dmap) as a triplet)", "note": "Its own record has doubts.", "ωB97M-V": 39.8, "PW6B95-D3(BJ)": 41.7, "PBE0-D3(BJ)": 34.9, "r²SCAN-D4": 58.8}, {"member": "Ni(dmap)2 + SiH2I2 → Ni(dmap)I + SiH2IOCH(CH2N(CH3)2)(CH3) (dmap is 1-dimethylamino-2-propoxide, C5H12NO) (Ni(dmap)I as a triplet)", "note": "Its own record has doubts.", "ωB97M-V": -60.3, "PW6B95-D3(BJ)": -61.2, "PBE0-D3(BJ)": -67.4, "r²SCAN-D4": -46.0}, {"member": "Ni(dmap)2 + SiH3N(CH3)2 → Ni(N(CH3)2)(dmap) + SiH3OCH(CH2N(CH3)2)(CH3) (dmap is 1-dimethylamino-2-propoxide, C5H12NO) (Ni(N(CH3)2)(dmap) as a triplet)", "ωB97M-V": 71.9, "PW6B95-D3(BJ)": 63.6, "PBE0-D3(BJ)": 55.6, "r²SCAN-D4": 68.6}, {"member": "Ni(dmap)2 + SiH4 → Ni(SiH3)(dmap) + Hdmap (dmap is 1-dimethylamino-2-propoxide, C5H12NO) (Ni(SiH3)(dmap) as a triplet)", "note": "Its own record has doubts.", "ωB97M-V": 144.0, "PW6B95-D3(BJ)": 138.5, "PBE0-D3(BJ)": 119.8, "r²SCAN-D4": 149.6}, {"member": "Ni(dmap)2 + SiHCl3 → Ni(SiCl3)(dmap) + Hdmap (dmap is 1-dimethylamino-2-propoxide, C5H12NO) (Ni(SiCl3)(dmap) as a triplet)", "note": "Its own record has doubts.", "ωB97M-V": 110.9, "PW6B95-D3(BJ)": 102.6, "PBE0-D3(BJ)": 86.1, "r²SCAN-D4": 116.0}, {"member": "Ni(dmap)2 + Zn(C2H5)2 → Ni(C2H5)(dmap) + Zn(C2H5)(dmap) (dmap is 1-dimethylamino-2-propoxide, C5H12NO)", "note": "Its own record has doubts.", "ωB97M-V": 72.3, "PW6B95-D3(BJ)": 69.7, "PBE0-D3(BJ)": 68.2, "r²SCAN-D4": 60.1}], "agreement": {"margin": 4.0, "all methods": {"on_each_member's_sign": {"agree": 28, "disagree": 1, "too_close_to_tell": 1}, "on_each_pair's_order": {"agree": 391, "disagree": 14, "too_close_to_tell": 30}}, "PW6B95-D3(BJ) against ωB97M-V": {"on_each_member's_sign": {"agree": 29, "disagree": 0, "too_close_to_tell": 1}, "on_each_pair's_order": {"agree": 409, "disagree": 1, "too_close_to_tell": 25}, "mean_difference": -3.04, "mean_absolute_difference_as_percent_of_the_mean_size": 5.5, "mean_absolute_difference_in_changes_between_members_as_percent_of_their_mean_size": 4.4}, "PBE0-D3(BJ) against ωB97M-V": {"on_each_member's_sign": {"agree": 28, "disagree": 0, "too_close_to_tell": 2}, "on_each_pair's_order": {"agree": 406, "disagree": 1, "too_close_to_tell": 28}, "mean_difference": -11.5, "mean_absolute_difference_as_percent_of_the_mean_size": 15.9, "mean_absolute_difference_in_changes_between_members_as_percent_of_their_mean_size": 8.1}, "r²SCAN-D4 against ωB97M-V": {"on_each_member's_sign": {"agree": 29, "disagree": 0, "too_close_to_tell": 1}, "on_each_pair's_order": {"agree": 400, "disagree": 8, "too_close_to_tell": 27}, "mean_difference": 7.81, "mean_absolute_difference_as_percent_of_the_mean_size": 15.6, "mean_absolute_difference_in_changes_between_members_as_percent_of_their_mean_size": 12.2}}}, {"quantity": "the enthalpy of the fastest path's highest saddle over the free reactants at 298 K, in kJ/mol", "methods_and_checks": ["Single points in def2-TZVPD in PySCF, on ωB97X-D3(BJ) structures (or in a few cases ωB97X-V's) that the learned potential OrbMol-v2 proposed, with harmonic thermal terms. Each is one reaction of free molecules in the gas, which was listed by rule, and the pair may react faster in another way. Against measurements on small molecules, ωB97M-V missed three of our five marks. Its reaction enthalpies are off by 7 kJ/mol on average (8%) in 27 cases with no transition metal, which passed, and by 20 (24%) in 14 with one, which missed. Its 16 rates of abstraction are off threefold on average, which passed. Its 12 other rates are off twentyfold, and their changes between like cases by 106%, which missed. The worst are its only two of transition metals: Ti(NMe2)4 with NH3 is ten million times too slow, for no known reason, and Fe(CO)4 with H2, which changes spin, 20,000 times too fast. Its 20 activation energies are off by 7 kJ/mol (42%), which missed. In that order CCSD(T), which lacks that Ti case, is off by 6%, 16%, elevenfold, eightfold and 21%. Four more cases have no calculated rate. Nearly all the rates are of silanes and germanes, and none is of Mo, W, Ru, Rh or Ir, nor of an exchange between centres, a silylation, an addition to an oxo or a transfer of O."], "members": [{"member": "Ni(dmap)2 + (CH3)2NNH2 → Ni(CH3N(CH3)NH)(dmap) + Hdmap (dmap is 1-dimethylamino-2-propoxide, C5H12NO)", "note": "Its own record has doubts.", "ωB97M-V": 53.9, "PW6B95-D3(BJ)": 56.7, "PBE0-D3(BJ)": 48.1, "r²SCAN-D4": 47.3}, {"member": "Ni(dmap)2 + BCl3 → Ni(dmap)Cl + BCl2OCH(CH2N(CH3)2)(CH3) (dmap is 1-dimethylamino-2-propoxide, C5H12NO) (Ni(dmap)Cl as a triplet)", "note": "Its own record has doubts.", "ωB97M-V": -160.7, "PW6B95-D3(BJ)": -149.5, "PBE0-D3(BJ)": -153.8, "r²SCAN-D4": -131.6}, {"member": "Ni(dmap)2 + CH3CH(CH3)OH → Ni(CH3CH(CH3)O)(dmap) + Hdmap (dmap is 1-dimethylamino-2-propoxide, C5H12NO) (Ni(CH3CH(CH3)O)(dmap) as a triplet)", "note": "Its own record has doubts.", "ωB97M-V": -42.6, "PW6B95-D3(BJ)": -33.0, "PBE0-D3(BJ)": -45.3, "r²SCAN-D4": -33.5}, {"member": "Ni(dmap)2 + CH3OH → Ni(CH3O)(dmap) + Hdmap (dmap is 1-dimethylamino-2-propoxide, C5H12NO) (Ni(CH3O)(dmap) as a triplet)", "note": "Its own record has doubts.", "ωB97M-V": -37.8, "PW6B95-D3(BJ)": -28.9, "PBE0-D3(BJ)": -40.9, "r²SCAN-D4": -29.8}, {"member": "Ni(dmap)2 + H2O2 → Ni(dmap)(OOH) + Hdmap (dmap is 1-dimethylamino-2-propoxide, C5H12NO) (Ni(dmap)(OOH) as a triplet)", "note": "Its own record has doubts.", "ωB97M-V": -48.0, "PW6B95-D3(BJ)": -39.2, "PBE0-D3(BJ)": -50.7, "r²SCAN-D4": -41.2}, {"member": "Ni(dmap)2 + N2H4 → Ni(NH2NH)(dmap) + Hdmap (dmap is 1-dimethylamino-2-propoxide, C5H12NO)", "note": "Its own record has doubts.", "ωB97M-V": 60.7, "PW6B95-D3(BJ)": 62.2, "PBE0-D3(BJ)": 53.6, "r²SCAN-D4": 54.7}, {"member": "Ni(dmap)2 + Si2H6 → Ni(SiH3)(dmap) + SiH3OCH(CH2N(CH3)2)(CH3) (dmap is 1-dimethylamino-2-propoxide, C5H12NO) (Ni(SiH3)(dmap) as a triplet)", "note": "Its own record has doubts.", "ωB97M-V": 17.8, "PW6B95-D3(BJ)": 8.7, "PBE0-D3(BJ)": 12.2, "r²SCAN-D4": 27.4}, {"member": "Ni(dmap)2 + SiH(CH3)3 → NiH(dmap) + Si(CH3)3(OCH(CH2N(CH3)2)(CH3)) (dmap is 1-dimethylamino-2-propoxide, C5H12NO) (NiH(dmap) as a triplet)", "note": "Its own record has doubts.", "ωB97M-V": 35.9, "PW6B95-D3(BJ)": 38.2, "PBE0-D3(BJ)": 33.9, "r²SCAN-D4": 51.3}, {"member": "Ni(dmap)2 + SiH2Cl2 → Ni(SiHCl2)(dmap) + Hdmap (dmap is 1-dimethylamino-2-propoxide, C5H12NO) (Ni(SiHCl2)(dmap) as a triplet)", "note": "Its own record has doubts.", "ωB97M-V": 47.9, "PW6B95-D3(BJ)": 43.8, "PBE0-D3(BJ)": 34.0, "r²SCAN-D4": 70.1}, {"member": "Ni(dmap)2 + SiH4 → Ni(SiH3)(dmap) + Hdmap (dmap is 1-dimethylamino-2-propoxide, C5H12NO) (Ni(SiH3)(dmap) as a triplet)", "note": "Its own record has doubts.", "ωB97M-V": 89.0, "PW6B95-D3(BJ)": 83.6, "PBE0-D3(BJ)": 66.1, "r²SCAN-D4": 76.3}], "agreement": {"margin": 4.0, "all methods": {"on_each_member's_sign": {"agree": 10, "disagree": 0}, "on_each_pair's_order": {"agree": 39, "disagree": 2, "too_close_to_tell": 4}}, "PW6B95-D3(BJ) against ωB97M-V": {"on_each_member's_sign": {"agree": 10, "disagree": 0}, "on_each_pair's_order": {"agree": 45, "disagree": 0}, "mean_difference": 2.65, "mean_absolute_difference_as_percent_of_the_mean_size": 10.7, "mean_absolute_difference_in_changes_between_members_as_percent_of_their_mean_size": 10.0}, "PBE0-D3(BJ) against ωB97M-V": {"on_each_member's_sign": {"agree": 10, "disagree": 0}, "on_each_pair's_order": {"agree": 44, "disagree": 0, "too_close_to_tell": 1}, "mean_difference": -5.89, "mean_absolute_difference_as_percent_of_the_mean_size": 12.2, "mean_absolute_difference_in_changes_between_members_as_percent_of_their_mean_size": 10.2}, "r²SCAN-D4 against ωB97M-V": {"on_each_member's_sign": {"agree": 10, "disagree": 0}, "on_each_pair's_order": {"agree": 40, "disagree": 2, "too_close_to_tell": 3}, "mean_difference": 7.49, "mean_absolute_difference_as_percent_of_the_mean_size": 21.1, "mean_absolute_difference_in_changes_between_members_as_percent_of_their_mean_size": 18.4}}}]}